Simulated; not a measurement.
{"material": "Pm-3m YAg(111) on P-3m1 CaMg₂Sb₂(10-11)", "family": "metals on semiconductors and insulators", "design": {"substrate": "CaMg2Sb2", "film": "YAg", "fit": 1}, "method": "One abrupt interface between two stoichiometric slabs in vacuum, at 0 K, with the film strained to the substrate. Indices are on the axes of each space group's standard setting. Each crystal was relaxed beforehand in r²SCAN+rVV10 in VASP. The learned potential PET-MAD ranked its faces and endings, and with D3 chose the arrangement, and but for magnetic metals and some other magnets set the film's thinning and inner displacements and each slab's far face, which DFT holds as they are. r²SCAN+rVV10 in our DFT code (PAW, 480 eV, dipole correction) relaxed up to 6 Å on each side of the interface, and the same atoms of each slab alone, for up to three pairs of endings. The values are those of the pair with the highest work of separation less the cost of its two cuts, which is the potential's less what the bare slabs gain in DFT. Band edges are those of the unstrained bulk crystals in HSE06, plus any spin–orbit shift from r²SCAN in VASP, lined up by the atoms' potentials in each slab's middle, and followed to the interface along any field there.", "check_against_measurements": {"summary": "The barriers were compared with published measurements on 249 pairs, whatever face was measured and with a pair's two barriers related by its measured gap, and were 0.45 eV off for electrons and 0.53 for holes (root mean square), with the largest misses on wide gaps. Their differences between two substrates under one metal beat predicting none, though for electrons only narrowly without the gaps of over 5 eV, but those between two metals on one substrate didn't: they were 0.44 eV off against 0.38, though 70% of those measured at 0.2 eV or more had the right sign. The works were compared with those of 62 pairs, mostly from liquid drops on ceramics or glass and then raised by 28% (the median by which the solid metals' calculated surface energies exceed their liquids' measured surface tensions), and were 0.76 J/m² too high on average, most of all on nitrides, SiC and diamond, and their differences were worse than predicting none (1.04 against 0.54 J/m²). The dipole is unchecked. Where two metals' barriers were calculated to differ by 0.65 eV or more, the measured difference was typically a third of that, so a ranking of metals is the calculation's, and may not hold in real contacts. The 25 electron barriers that were calculated at 0.6 eV or less, with 1.5 eV or more for holes, were 0.5 eV too low on average. About a fifth of the library was added after this comparison: most of its magnets, ordered alloys and semimetals, every crystal of over 24 atoms, and those with Pr, Nd or a noble gas. Eleven electron barriers with those metals, seven of them Cr's, were then 0.77 eV off, or 0.43 without Cr on BN, which was 2.2 eV too low. Three more were stopped unfinished.", "properties": {"electron barrier": {"bar": "missed, with an error in a change of substrate of 0.63 eV, against a bar of 0.40 and 1.31 for predicting no change", "least_change_taken_as_resolved": "0.65 eV"}, "hole barrier": {"bar": "missed, with an error in a change of substrate of 0.80 eV, against a bar of 0.40 and 1.71 for predicting no change", "least_change_taken_as_resolved": "0.8 eV"}}, "failed": {"a barrier's change between two metals on one substrate": "an error of 0.44 eV, against a bar of 0.40 and 0.38 for predicting no change", "work of separation": "an error in a change of 1.04 J/m², against a bar of 0.45 and 0.54 for predicting no change"}}, "known_limit": "Against measurements of liquid metals on crystals with a gap, this method's works of separation did worse than predicting no change. They are those of ideal, clean faces, and can be many times the measured ones, above all on diamond, SiC and nitrides.", "warnings": ["Nothing tests how far the two crystals would react in time, or whether this interface could be grown. Other faces, endings or oxygen contents can give very different values."], "caution": "Some of these results are doubtful; see the notes after them.", "substrate": {"formula": "CaMg2Sb2", "space_group": "P-3m1", "lattice_lengths_A": [4.652, 4.652, 7.538], "face": "(10-11)", "cells_in_the_ending": 1, "outer_planes_before_relaxing": "Mg, Sb at 0.7 Å, Ca at 1.1 Å, Sb at 1.4 Å", "on_the_relaxed_bare_face": "each element's outermost atom lies at a depth of 0.0 Å for Mg, 0.3 Å for Sb and 0.8 Å for Ca", "hse06_gap_eV": 1.17, "r2scan_rvv10_gap_without_spin_orbit_coupling_eV": 1.15, "spin_orbit_coupling_included": true, "bare_ionisation_energy_eV": 3.85, "bare_electron_affinity_eV": 2.68}, "film": {"formula": "YAg", "space_group": "Pm-3m", "lattice_lengths_A": [3.61, 3.61, 3.61], "face": "(111)", "cells_in_the_ending": 1, "outer_planes_before_relaxing": "Ag, Y at 1.0 Å, Ag at 2.1 Å", "on_the_relaxed_bare_face": "each element's outermost atom lies at a depth of 0.0 Å for Ag and 0.7 Å for Y", "note": "The lattice lengths are the unstrained crystal's, and the bare levels the strained film's.", "bare_work_function_eV": 3.39}, "fit": "7 cells of YAg(111) on 4 of CaMg₂Sb₂(10-11), with [1-21] along [2-1-1-3], in 159.0 Å² and 224 atoms; the film is strained by +1.6% and −0.9% in the plane and −0.1% along its normal", "values": {"electron_barrier_eV": 0.46, "hole_barrier_eV": 0.71, "work_of_separation_J_per_m2": 1.27, "shortest_distance_across_A": 2.64, "interface_dipole_eV": 0.25}, "standard_errors": {"electron_barrier_eV": 0.05, "hole_barrier_eV": 0.05, "interface_dipole_eV": 0.31, "shortest_distance_across_A": 0.05}, "definitions": {"electron_barrier_eV": "The substrate's conduction edge less the Fermi level.", "hole_barrier_eV": "The Fermi level less the substrate's valence edge.", "work_of_separation_J_per_m2": "The energy to part the interface into two relaxed slabs, with the film still strained.", "shortest_distance_across_A": "The shortest distance between an atom of the substrate and one of the film.", "interface_dipole_eV": "How far joining raises the film's levels against the substrate's, from where a common vacuum level puts them.", "standard_errors": "Rough allowances for tied endings, a field in a slab, charge in r²SCAN's bands or a semimetal's gap on the k-mesh. They aren't statistical, and leave out the method's own error."}, "search": ["the learned potential PET-MAD, with D3's dispersion, relaxed 32 placings of 2 pairs of endings, and has a work of separation of 1.38 J/m² for this one", "CaMg₂Sb₂ ends, before relaxing and in one cell of its face, in Mg, Sb at 0.7 Å, Ca at 1.1 Å, Sb at 1.4 Å", "YAg ends, before relaxing and in one cell of its face, in Ag, Y at 1.0 Å, Ag at 2.1 Å"], "other_endings": ["in the same DFT with YAg ending in Y, Ag at 1.0 Å, Y at 2.1 Å, which ranks 0.01 J/m² behind: electron barrier 0.37 eV, hole barrier 0.81 eV, dipole −0.37 eV and work of separation 1.26 J/m², with a bare work function of 2.67 eV for YAg and Ag–Mg nearest across (its joined cell's furthest atom, of Y, moved 1.28 Å; less sure, for a rearranged joined cell)", "another pair of endings ties with the first, in this ranking or in the potential's alone, so its values could have come first"], "bonding": "shortest distance across 2.64 Å (Ag–Mg, the film's atom first); contacts within 1.17 times their covalent radii and 0.7 Å of both atoms' shortest: Ag–Mg 8.8 per nm² at 2.64–3.34 Å, Ag–Sb 3.8 per nm² at 2.75–3.19 Å, Ag–Ca 2.5 per nm² at 2.96–3.59 Å, Y–Sb 4.4 per nm² at 3.11–3.46 Å, Y–Mg 5.0 per nm² at 3.12–3.52 Å, Y–Ca 0.6 per nm² at 3.78 Å", "structure": {"cell_A": [[2.326, 8.547, 0.0], [-16.281, 8.547, 0.0], [0.0, 0.0, 50.4]], "symbols": "Mg Sb Ca Sb Mg Mg Sb Ca Sb Mg Mg Sb Ca Sb Mg Mg Sb Ca Sb Mg Mg Sb Ca Sb Mg Mg Sb Ca Sb Mg Mg Sb Ca Sb Mg Mg Sb Ca Sb Mg Mg Sb Ca Sb Mg Mg Sb Ca Sb Mg Mg Sb Ca Sb Mg Mg Sb Ca Sb Mg Mg Sb Ca Sb Mg Mg Sb Ca Sb Mg Mg Sb Ca Sb Mg Mg Sb Ca Sb Mg Mg Sb Ca Sb Mg Mg Sb Ca Sb Mg Mg Sb Ca Sb Mg Mg Sb Ca Sb Mg Mg Sb Ca Sb Mg Mg Sb Ca Sb Mg Mg Sb Ca Sb Mg Mg Sb Ca Sb Mg Mg Sb Ca Sb Mg Mg Sb Ca Sb Mg Mg Sb Ca Sb Mg Mg Sb Ca Sb Mg Y Ag Y Ag Y Ag Y Ag Y Ag Y Ag Y Ag Y Ag Y Ag Y Ag Y Ag Y Ag Y Ag Y Ag Y Ag Y Ag Y Ag Y Ag Y Ag Y Ag Y Ag Y Ag Y Ag Y Ag Y Ag Y Ag Y Ag Y Ag Y Ag Y Ag Y Ag Y Ag Y Ag Y Ag Y Ag Y Ag Y Ag Y Ag Y Ag Y Ag Y Ag Y Ag", "substrate_atoms": 140, "positions_from_the_learned_potential_A": [[-11.63, 10.58, 7.45], [-9.3, 12.04, 7.81], [-11.63, 14.3, 8.29], [-11.63, 7.97, 8.38], [-9.3, 9.36, 9.25], [-9.3, 12.4, 10.65], [-11.63, 13.88, 11.42], [-11.63, 7.62, 11.69], [-9.3, 9.87, 12.04], [-11.63, 11.32, 12.78], [-11.63, 14.33, 14.22], [-11.63, 7.23, 14.97], [-9.3, 9.5, 15.28], [-11.63, 11.77, 15.59], [-9.3, 13.22, 16.34], [-11.63, 7.68, 17.77], [-9.3, 9.13, 18.52], [-11.63, 11.4, 18.83], [-9.3, 13.66, 19.14], [-11.63, 15.12, 19.89], [-9.3, 9.58, 21.33], [-11.63, 11.03, 22.07], [-9.3, 13.3, 22.39], [-11.63, 15.56, 22.7], [-11.63, 8.47, 23.44], [-11.63, 11.48, 24.88], [-9.31, 12.93, 25.66], [-11.65, 15.13, 25.92], [-11.64, 8.88, 26.12], [-9.3, 10.33, 26.91], [-9.43, 13.37, 28.45], [-11.68, 14.62, 29.68], [-11.77, 8.3, 29.03], [-9.48, 10.78, 29.69], [-11.65, 10.26, 31.4], [-6.98, 10.58, 7.45], [-4.65, 12.04, 7.81], [-9.3, 5.76, 8.29], [-6.98, 7.97, 8.38], [-4.65, 9.36, 9.25], [-6.98, 3.86, 10.65], [-9.3, 5.33, 11.42], [-6.98, 7.62, 11.69], [-4.65, 9.87, 12.04], [-6.98, 11.32, 12.78], [-9.3, 5.78, 14.22], [-6.98, 7.23, 14.97], [-4.65, 9.5, 15.28], [-6.98, 11.77, 15.59], [-6.98, 4.67, 16.34], [-6.98, 7.68, 17.77], [-4.65, 9.13, 18.52], [-6.98, 11.4, 18.83], [-6.98, 5.12, 19.14], [-9.3, 6.57, 19.89], [-4.65, 9.58, 21.33], [-6.98, 11.03, 22.07], [-6.98, 4.75, 22.39], [-9.3, 7.02, 22.7], [-6.98, 8.47, 23.44], [-6.98, 11.48, 24.88], [-6.96, 4.4, 25.65], [-9.27, 6.64, 25.9], [-6.95, 8.91, 26.27], [-4.64, 10.4, 27.0], [-6.96, 4.97, 28.43], [-9.28, 6.49, 29.16], [-6.93, 8.72, 29.5], [-4.74, 10.98, 29.8], [-7.12, 12.72, 30.62], [-0.0, 2.03, 7.45], [-13.96, 12.04, 7.81], [-0.0, 5.76, 8.29], [-13.96, 16.52, 8.38], [-13.96, 9.36, 9.25], [-13.95, 12.4, 10.65], [-0.0, 5.33, 11.42], [-13.95, 16.17, 11.69], [-13.96, 9.87, 12.04], [0.0, 2.77, 12.78], [-0.0, 5.78, 14.22], [-13.96, 15.78, 14.97], [-13.96, 9.5, 15.28], [-0.0, 3.22, 15.59], [-13.96, 13.22, 16.34], [-13.96, 16.23, 17.77], [-13.96, 9.13, 18.52], [-0.0, 2.85, 18.83], [-13.96, 13.66, 19.14], [0.0, 6.57, 19.89], [-13.96, 9.58, 21.33], [0.0, 2.48, 22.07], [-13.96, 13.3, 22.39], [-0.0, 7.02, 22.7], [-13.96, 17.01, 23.44], [-0.0, 2.93, 24.88], [-13.96, 12.91, 25.71], [-0.02, 6.58, 25.98], [-0.04, 0.31, 26.2], [-13.98, 10.29, 26.83], [-13.89, 13.15, 28.59], [0.04, 6.02, 29.42], [-13.94, 16.83, 29.22], [-14.02, 10.48, 29.63], [-0.01, 3.29, 30.81], [-2.33, 10.58, 7.45], [-2.33, 3.49, 7.81], [-4.65, 5.76, 8.29], [-2.33, 7.97, 8.38], [-0.0, 9.36, 9.25], [-2.32, 3.86, 10.65], [-4.65, 5.33, 11.42], [-2.33, 7.62, 11.69], [-2.33, 1.32, 12.04], [-4.65, 2.77, 12.78], [-4.65, 5.78, 14.22], [-2.33, 7.23, 14.97], [-0.0, 9.5, 15.28], [-4.65, 3.22, 15.59], [-2.33, 4.67, 16.34], [-2.33, 7.68, 17.77], [0.0, 9.13, 18.52], [-4.65, 2.85, 18.83], [-2.33, 5.12, 19.14], [-4.65, 6.57, 19.89], [-0.0, 9.58, 21.33], [-4.65, 2.48, 22.07], [-2.33, 4.75, 22.39], [-4.65, 7.02, 22.7], [-2.33, 8.47, 23.44], [-4.65, 2.93, 24.88], [-2.33, 4.36, 25.7], [-4.64, 6.66, 25.95], [-2.33, 8.89, 26.27], [-2.35, 1.8, 26.98], [-2.39, 4.77, 28.52], [-4.64, 6.42, 29.34], [-2.15, 8.34, 29.41], [-2.51, 2.19, 29.81], [-4.8, 4.03, 30.89], [-9.88, 5.39, 42.95], [-9.11, 8.24, 41.94], [-11.98, 7.42, 40.98], [-9.87, 5.39, 39.99], [-9.09, 8.23, 38.91], [-11.96, 7.42, 37.85], [-9.85, 5.38, 36.81], [-9.11, 8.24, 35.62], [-11.96, 7.42, 34.72], [-7.51, 13.64, 33.47], [-9.38, 7.9, 32.29], [-12.39, 7.41, 31.83], [-11.21, 10.27, 42.95], [-10.44, 13.12, 41.94], [-13.31, 12.3, 40.98], [-11.2, 10.27, 39.99], [-10.41, 13.12, 38.91], [-13.29, 12.3, 37.85], [-11.18, 10.27, 36.81], [-10.43, 13.11, 35.57], [-13.23, 12.26, 34.68], [-10.95, 10.3, 33.93], [-10.33, 13.05, 32.29], [-13.35, 12.42, 31.73], [0.09, 2.95, 42.95], [0.86, 5.8, 41.94], [-2.01, 4.98, 40.98], [0.1, 2.95, 39.99], [0.88, 5.79, 38.91], [-1.99, 4.98, 37.85], [0.12, 2.94, 36.81], [0.93, 5.73, 35.71], [-1.98, 5.21, 34.75], [0.18, 3.24, 33.68], [0.94, 6.03, 32.53], [-1.92, 5.34, 31.73], [-12.54, 15.16, 42.95], [-14.09, 9.46, 41.94], [1.64, 8.64, 40.98], [-12.53, 15.16, 39.99], [-14.07, 9.45, 38.91], [1.67, 8.64, 37.85], [-12.51, 15.15, 36.81], [-14.08, 9.46, 35.72], [1.62, 8.64, 34.82], [-12.4, 15.05, 33.73], [-14.43, 9.47, 32.57], [1.25, 8.92, 31.89], [-4.9, 4.17, 42.95], [-4.13, 7.02, 41.94], [-7.0, 6.2, 40.98], [-4.89, 4.17, 39.99], [-4.1, 7.01, 38.91], [-6.97, 6.2, 37.85], [-4.87, 4.16, 36.81], [-4.24, 6.97, 35.71], [-7.09, 6.12, 34.72], [-4.93, 4.24, 33.71], [-4.32, 7.1, 32.5], [-7.1, 5.98, 31.73], [-1.24, 7.83, 42.95], [-2.8, 2.13, 41.94], [-3.34, 9.86, 40.98], [-1.23, 7.83, 39.99], [-2.77, 2.13, 38.91], [-3.32, 9.86, 37.85], [-1.21, 7.82, 36.81], [-2.74, 2.18, 35.9], [-3.24, 9.75, 34.87], [-1.33, 7.94, 33.3], [-2.69, 2.46, 32.91], [-2.95, 9.94, 31.89], [-6.23, 9.05, 42.95], [-5.46, 11.9, 41.94], [-8.33, 11.08, 40.98], [-6.22, 9.05, 39.99], [-5.43, 11.9, 38.91], [-8.3, 11.08, 37.85], [-6.2, 9.05, 36.81], [-5.37, 11.88, 35.86], [-8.26, 11.07, 34.9], [-6.63, 8.81, 33.55], [-5.28, 11.52, 32.84], [-8.17, 10.71, 32.1]], "relaxed_positions_A": [[-11.63, 10.58, 7.45], [-9.3, 12.04, 7.81], [-11.63, 14.3, 8.29], [-11.63, 7.97, 8.38], [-9.3, 9.36, 9.25], [-9.3, 12.4, 10.65], [-11.63, 13.88, 11.42], [-11.63, 7.62, 11.69], [-9.3, 9.87, 12.04], [-11.63, 11.32, 12.78], [-11.63, 14.33, 14.22], [-11.63, 7.23, 14.97], [-9.3, 9.5, 15.28], [-11.63, 11.77, 15.59], [-9.3, 13.22, 16.34], [-11.63, 7.68, 17.77], [-9.3, 9.13, 18.52], [-11.63, 11.4, 18.83], [-9.3, 13.66, 19.14], [-11.63, 15.12, 19.89], [-9.3, 9.58, 21.33], [-11.63, 11.03, 22.07], [-9.3, 13.3, 22.39], [-11.63, 15.56, 22.7], [-11.63, 8.47, 23.44], [-11.63, 11.48, 24.88], [-9.31, 12.93, 25.64], [-11.65, 15.13, 25.98], [-11.63, 8.9, 26.11], [-9.29, 10.33, 26.92], [-9.4, 13.39, 28.46], [-11.65, 14.67, 29.61], [-11.78, 8.33, 29.03], [-9.47, 10.78, 29.67], [-11.61, 10.3, 31.4], [-6.98, 10.58, 7.45], [-4.65, 12.04, 7.81], [-9.3, 5.76, 8.29], [-6.98, 7.97, 8.38], [-4.65, 9.36, 9.25], [-6.98, 3.86, 10.65], [-9.3, 5.33, 11.42], [-6.98, 7.62, 11.69], [-4.65, 9.87, 12.04], [-6.98, 11.32, 12.78], [-9.3, 5.78, 14.22], [-6.98, 7.23, 14.97], [-4.65, 9.5, 15.28], [-6.98, 11.77, 15.59], [-6.98, 4.67, 16.34], [-6.98, 7.68, 17.77], [-4.65, 9.13, 18.52], [-6.98, 11.4, 18.83], [-6.98, 5.12, 19.14], [-9.3, 6.57, 19.89], [-4.65, 9.58, 21.33], [-6.98, 11.03, 22.07], [-6.98, 4.75, 22.39], [-9.3, 7.02, 22.7], [-6.98, 8.47, 23.44], [-6.98, 11.48, 24.88], [-6.96, 4.4, 25.64], [-9.27, 6.64, 25.92], [-6.94, 8.92, 26.25], [-4.64, 10.41, 27.04], [-6.98, 4.99, 28.45], [-9.29, 6.51, 29.16], [-6.91, 8.71, 29.54], [-4.77, 11.01, 29.81], [-7.15, 12.77, 30.68], [-0.0, 2.03, 7.45], [-13.96, 12.04, 7.81], [-0.0, 5.76, 8.29], [-13.96, 16.52, 8.38], [-13.96, 9.36, 9.25], [-13.95, 12.4, 10.65], [-0.0, 5.33, 11.42], [-13.95, 16.17, 11.69], [-13.96, 9.87, 12.04], [0.0, 2.77, 12.78], [0.0, 5.78, 14.22], [-13.96, 15.78, 14.97], [-13.96, 9.5, 15.28], [0.0, 3.22, 15.59], [-13.96, 13.22, 16.34], [-13.96, 16.23, 17.77], [-13.96, 9.13, 18.52], [0.0, 2.85, 18.83], [-13.96, 13.66, 19.14], [0.0, 6.57, 19.89], [-13.96, 9.58, 21.33], [0.0, 2.48, 22.07], [-13.96, 13.3, 22.39], [0.0, 7.02, 22.7], [-13.96, 17.01, 23.44], [0.0, 2.93, 24.88], [-13.96, 12.91, 25.7], [-0.01, 6.58, 26.01], [-0.04, 0.32, 26.2], [-13.98, 10.3, 26.87], [-13.87, 13.18, 28.62], [0.05, 6.05, 29.44], [-13.95, 16.85, 29.24], [-14.02, 10.5, 29.66], [-0.02, 3.3, 30.84], [-2.33, 10.58, 7.45], [-2.33, 3.49, 7.81], [-4.65, 5.76, 8.29], [-2.33, 7.97, 8.38], [-0.0, 9.36, 9.25], [-2.32, 3.86, 10.65], [-4.65, 5.33, 11.42], [-2.33, 7.62, 11.69], [-2.33, 1.32, 12.04], [-4.65, 2.77, 12.78], [-4.65, 5.78, 14.22], [-2.33, 7.23, 14.97], [0.0, 9.5, 15.28], [-4.65, 3.22, 15.59], [-2.33, 4.67, 16.34], [-2.33, 7.68, 17.77], [0.0, 9.13, 18.52], [-4.65, 2.85, 18.83], [-2.33, 5.12, 19.14], [-4.65, 6.57, 19.89], [0.0, 9.58, 21.33], [-4.65, 2.48, 22.07], [-2.33, 4.75, 22.39], [-4.65, 7.02, 22.7], [-2.33, 8.47, 23.44], [-4.65, 2.93, 24.88], [-2.33, 4.37, 25.68], [-4.64, 6.66, 25.97], [-2.33, 8.89, 26.26], [-2.35, 1.81, 27.0], [-2.37, 4.79, 28.53], [-4.63, 6.41, 29.34], [-2.16, 8.36, 29.45], [-2.49, 2.2, 29.81], [-4.84, 4.02, 30.89], [-9.88, 5.39, 42.99], [-9.1, 8.24, 41.98], [-11.98, 7.42, 41.02], [-9.87, 5.39, 40.03], [-9.08, 8.23, 38.94], [-11.95, 7.42, 37.89], [-9.85, 5.38, 36.85], [-9.12, 8.26, 35.64], [-11.94, 7.39, 34.76], [-7.52, 13.67, 33.48], [-9.38, 7.92, 32.3], [-12.37, 7.43, 31.87], [-11.2, 10.28, 42.99], [-10.43, 13.12, 41.98], [-13.3, 12.31, 41.02], [-11.2, 10.27, 40.03], [-10.41, 13.12, 38.94], [-13.28, 12.3, 37.89], [-11.18, 10.27, 36.85], [-10.44, 13.09, 35.64], [-13.22, 12.25, 34.75], [-10.93, 10.28, 33.95], [-10.36, 13.08, 32.4], [-13.36, 12.42, 31.81], [0.09, 2.95, 42.99], [0.86, 5.8, 41.98], [-2.01, 4.98, 41.02], [0.1, 2.95, 40.03], [0.89, 5.79, 38.94], [-1.98, 4.98, 37.89], [0.12, 2.94, 36.85], [0.94, 5.72, 35.74], [-1.98, 5.19, 34.8], [0.16, 3.2, 33.72], [0.93, 6.0, 32.6], [-1.9, 5.35, 31.82], [-12.53, 15.16, 42.99], [-14.09, 9.46, 41.98], [1.65, 8.64, 41.02], [-12.52, 15.16, 40.03], [-14.06, 9.46, 38.94], [1.67, 8.64, 37.89], [-12.5, 15.15, 36.85], [-14.08, 9.44, 35.74], [1.61, 8.64, 34.85], [-12.41, 15.09, 33.79], [-14.39, 9.48, 32.61], [1.27, 8.87, 31.95], [-4.89, 4.17, 42.99], [-4.12, 7.02, 41.98], [-6.99, 6.2, 41.02], [-4.88, 4.17, 40.03], [-4.1, 7.01, 38.94], [-6.97, 6.2, 37.89], [-4.86, 4.16, 36.85], [-4.21, 6.96, 35.76], [-7.09, 6.14, 34.79], [-4.97, 4.22, 33.72], [-4.32, 7.08, 32.54], [-7.1, 5.99, 31.87], [-1.24, 7.83, 42.99], [-2.79, 2.14, 41.98], [-3.34, 9.86, 41.02], [-1.23, 7.83, 40.03], [-2.77, 2.13, 38.94], [-3.31, 9.86, 37.89], [-1.21, 7.83, 36.85], [-2.72, 2.2, 35.91], [-3.24, 9.75, 34.91], [-1.34, 7.95, 33.27], [-2.71, 2.44, 32.9], [-3.01, 9.92, 31.94], [-6.22, 9.05, 42.99], [-5.45, 11.9, 41.98], [-8.32, 11.09, 41.02], [-6.21, 9.05, 40.03], [-5.42, 11.9, 38.94], [-8.3, 11.08, 37.89], [-6.19, 9.05, 36.85], [-5.33, 11.89, 35.89], [-8.25, 11.08, 34.94], [-6.66, 8.8, 33.52], [-5.31, 11.52, 32.87], [-8.22, 10.73, 32.12]], "largest_force_eV_per_A": 0.02}, "notes_on_the_results": {"warnings": ["The joined cell has rearranged, moving an atom of Mg in CaMg₂Sb₂ by 2.1 Å, and another search could end elsewhere."]}, "run_times": ["structure search with the learned potential PET-MAD and D3 (224 atoms): 418 s on 16 vCPUs (AMD EPYC).", "r²SCAN+rVV10 potentials and edges of a bulk crystal in our DFT code (5 atoms): 6 s on 16 vCPUs (Intel Xeon).", "HSE06 band edges of a bulk crystal in our DFT code (5 atoms): 7 s on 16 vCPUs (AMD EPYC).", "r²SCAN+rVV10 relaxation of a slab in our DFT code, 5 runs (84 to 224 atoms): 121 to 1,129 s each on 16 vCPUs (AMD EPYC, Intel Xeon).", "r²SCAN+rVV10 single point of a slab in our DFT code, 2 runs (224 atoms): 570 to 585 s each on 60 vCPUs (Intel Xeon).", "r²SCAN+rVV10 single point of a slab in our DFT code, 3 runs (84 to 140 atoms): 91 to 130 s each on 16 vCPUs (AMD EPYC)."]}